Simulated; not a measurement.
{"property": "nucleation of a metal on a surface: a small cluster, flat against heaped", "metal": "W", "atoms": 2, "substrate": "bare hexagonal La₂O₃(0001)", "series": ["W clusters on bare hexagonal La₂O₃(0001), by the number of atoms", "Clusters of 2 atoms on bare hexagonal La₂O₃(0001), by the metal", "Clusters of 2 W atoms, by the substrate"], "slab": "The slab was cut from the bulk crystal, with 2 layers of five planes, of which the lowest is held. Its back is bare and relaxed. Its cell has 90 atoms.", "method": "Plane-wave PAW DFT, with a dipole correction, a 2×2 k-mesh and 0.03 eV of Gaussian smearing, from which the energies are extrapolated to none. r²SCAN+rVV10 (cutoff 570 eV) chose the structures. PBEsol (510 eV) and rev-vdW-DF2 (510 eV) relaxed those again wherever they give a value, with no wider search. All are on r²SCAN+rVV10's lattice. HSE06+D3(BJ) (510 eV) gives single points on r²SCAN+rVV10's structures. In the DFT code each final energy had a search for lower electronic states with collinear spins, which doesn't try every magnetic order. There is no spin–orbit, zero-point or thermal term, and no vibrations were calculated. The free atom is in each method's lowest state, which needn't be the real atom's.", "search": "The learned potentials PET-MAD-S v1.6.0 and PET-OMat-S v1.0.0 (with D3) and a third one relaxed 350 random, grown and altered starts, and any that split or came within 4.3 Å of its periodic image was dropped. r²SCAN+rVV10 at 450 eV on a 1×1 k-mesh shifted off Γ began to relax 16 of their low structures, and went on with 6, of which 2 had the full settings. A potential also chose some of the relaxations' steps, but every structure here ends on DFT's own forces (at most 0.06 eV/Å, or 0.08 in the other relaxed methods).", "definitions": "A cluster is heaped if an atom sits on top of others, or stands over 1.2 Å above one and clearly further from the slab, so an upright one counts. Any other is called flat, and can be tilted, puckered or even three-dimensional. Either may be a saddle. One under which a bond of the slab has parted counts apart, as reacted. Reactions, alloying and defects weren't searched for. But for their difference, the energies are of the lower of flat and heaped, and a positive binding is a gain.", "known_errors": "This method missed our own marks against measurements. In r²SCAN+rVV10, dimers' binding on metals had a median error of 47% (0.09 eV; always guessing the measured median gives 34%), too strong in 6 of 14, with the right sign in 10 of 11 changes over 0.1 eV. Lone atoms' binding, nearly all on metals, had a median error of 26% (0.53 eV; always guessing the measured median gives 15%), too strong in 21 of 26, with the right sign in 48 of 62 changes over 0.1 eV. Whether the flat cluster of six is the lower gave the observed wetting in 50 of 59 pairs, and wrongly said 'wets' in 9 and 'does not wet' in 0, while guessing that metals alone are wetted gets 50. No nitride, silica or passivated face was among these. A search of twice the effort from another seed, on 25 random pairs of this sort, ended over 0.1 eV lower for 8 of 129 structures and as much higher for 1 (by at most 1.2 eV, or 11% of that one's binding against free atoms). It found 6 forms that the first hadn't, and missed 3. With a denser mesh (and a metal one layer thicker) or a wider sheet, the binding per atom of 12 clusters of four against free atoms moved by at most 0.09 eV (2%). Heaped less flat moved by at most 0.11 eV (10% of its mean size), but for one case whose new search missed the lowest heap, by 2.0 eV.", "energies_eV": {"heaped less flat, for the whole cluster (positive if flat is lower)": {"r²SCAN+rVV10": 1.93, "PBEsol": 2.14, "rev-vdW-DF2": 2.0, "HSE06+D3(BJ)": 1.86}, "binding per atom, against lone adatoms": {"r²SCAN+rVV10": 1.55, "PBEsol": 1.5, "rev-vdW-DF2": 1.55, "HSE06+D3(BJ)": 1.44}, "binding of the last atom, against a lone adatom": {"r²SCAN+rVV10": 3.09, "PBEsol": 3.0, "rev-vdW-DF2": 3.1, "HSE06+D3(BJ)": 2.89}, "energy per atom over the bulk metal": {"r²SCAN+rVV10": 4.63, "PBEsol": 4.45, "rev-vdW-DF2": 4.3}, "binding per atom, against free atoms": {"r²SCAN+rVV10": 3.72, "PBEsol": 4.69, "rev-vdW-DF2": 4.43, "HSE06+D3(BJ)": 3.65}}, "agreement_on_the_sign": {"heaped less flat, for the whole cluster (positive if flat is lower)": "all 4 methods agree", "binding per atom, against lone adatoms": "all 4 methods agree"}, "structures_in_r²SCAN+rVV10": {"surface_cell_ang": [[11.79, 0.0], [-5.89, 10.21]], "flat": {"shape": "a line", "raised_atoms": 0, "distances_between_neighbours_ang": [2.16], "each_atom's_nearest_in_the_slab_ang": ["O 2.07, O 2.07", "O 2.05"], "heights_over_the_clean_slab's_highest_atom_but_H_ang": [1.31, 1.88], "largest_move_of_a_slab_atom_but_H_ang": 0.44, "bader_charge_e": 0.45, "atoms'_Hirshfeld_moments_muB": [0.0, 0.0], "moment_of_the_cell_muB": 0.0, "highest_filled_and_lowest_empty_level_on_the_mesh_from_the_vacuum_eV": [-3.36, -2.4], "binding_within_the_cluster_lifted_off_and_frozen_eV": 3.76, "binding_of_that_frozen_cluster_to_the_slab_eV": 3.69, "distance_to_its_periodic_image_ang": 10.1, "atoms_from_its_middle_ang": ["W 0.00 -1.04 -0.28", "W 0.00 1.04 0.28"], "nearest_slab_atoms_ang": ["O 0.00 2.18 -1.42", "O -1.79 -1.55 -1.20", "O 1.79 -1.55 -1.20", "La 0.00 -2.74 -2.60", "La -1.92 0.79 -2.11", "La 1.92 0.80 -2.11"]}, "heaped": {"shape": "a line", "raised_atoms": 1, "distances_between_neighbours_ang": [2.13], "each_atom's_nearest_in_the_slab_ang": ["O 3.94", "O 2.43, O 2.43, O 2.43"], "heights_over_the_clean_slab's_highest_atom_but_H_ang": [3.42, 1.29], "largest_move_of_a_slab_atom_but_H_ang": 0.18, "bader_charge_e": 0.19, "atoms'_Hirshfeld_moments_muB": [2.3, -1.6], "moment_of_the_cell_muB": 0.0, "highest_filled_and_lowest_empty_level_on_the_mesh_from_the_vacuum_eV": [-3.9, -2.25], "binding_within_the_cluster_lifted_off_and_frozen_eV": 3.78, "binding_of_that_frozen_cluster_to_the_slab_eV": 1.73, "distance_to_its_periodic_image_ang": 11.8, "atoms_from_its_middle_ang": ["W 0.00 0.00 1.06", "W 0.00 0.00 -1.06"], "nearest_slab_atoms_ang": ["O 1.83 -1.06 -2.27", "O -1.83 -1.06 -2.27", "O 0.00 2.11 -2.27", "La 0.00 -2.35 -3.04", "La 2.04 1.18 -3.04", "La -2.04 1.18 -3.04"]}}, "states_in_HSE06+D3(BJ)": {"flat": {"moment_of_the_cell_muB": 0.0, "highest_filled_and_lowest_empty_level_on_the_mesh_from_the_vacuum_eV": [-3.57, -2.05]}, "heaped": {"moment_of_the_cell_muB": 0.0, "highest_filled_and_lowest_empty_level_on_the_mesh_from_the_vacuum_eV": [-4.26, -1.92]}, "clean slab": {"band_edges_from_the_vacuum_on_a_3x3_mesh_through_Gamma_eV": [-6.39, -1.05]}, "D3's_part_of_heaped_less_flat_which_can_jump_with_coordination_eV": 0.19}, "lone_adatom": {"binding_against_the_free_atom_eV": {"r²SCAN+rVV10": 2.17, "PBEsol": 3.19, "rev-vdW-DF2": 2.88, "HSE06+D3(BJ)": 2.21}, "in_r²SCAN+rVV10": {"each_atom's_nearest_in_the_slab_ang": ["O 1.89, O 1.89"], "heights_over_the_clean_slab's_highest_atom_but_H_ang": [1.25], "largest_move_of_a_slab_atom_but_H_ang": 0.7, "bader_charge_e": 0.47, "atoms'_Hirshfeld_moments_muB": [0.0], "moment_of_the_cell_muB": 0.0, "highest_filled_and_lowest_empty_level_on_the_mesh_from_the_vacuum_eV": [-3.32, -2.11]}}, "free_atom's_unpaired_electrons": {"r²SCAN+rVV10": 6.0, "PBEsol": 6.0, "rev-vdW-DF2": 6.0, "HSE06+D3(BJ)": 6.0}, "bulk_metal_cohesive_energy_eV": {"r²SCAN+rVV10": 8.35, "PBEsol": 9.14, "rev-vdW-DF2": 8.73}, "clean_slab_in_r²SCAN+rVV10": {"band_edges_from_the_vacuum_on_a_3x3_mesh_through_Gamma_eV": [-5.77, -1.35]}, "run_times": ["relaxations with a learned potential, and not DFT, 5 runs (91 to 92 atoms): 1 to 9 s each on one shared H100.", "search for a cluster's structures on the learned potential PET-MAD-S v1.6.0, 2 runs (91 to 92 atoms): 446 to 511 s each on 8 vCPUs (AMD EPYC, Intel Xeon).", "search for a cluster's structures on the learned potential PET-OMat-S v1.0.0, 2 runs (91 to 92 atoms): 141 to 335 s each on 8 vCPUs (Intel Xeon).", "r²SCAN+rVV10 points of a first look at a cluster, in the DFT code, 7 runs (91 to 92 atoms): 202 to 1,621 s each on 8 vCPUs (AMD EPYC, AMD EPYC 9755, Intel Xeon).", "r²SCAN+rVV10 points of a first look at a cluster (first steps chosen on PET-MAD-S v1.6.0, corrected to them), in the DFT code, 4 runs (91 to 92 atoms): 502 to 786 s each on 8 vCPUs (AMD EPYC, AMD EPYC 9755, Intel Xeon).", "r²SCAN+rVV10 points of a first look at a cluster (first steps chosen on PET-OMat-S v1.0.0, corrected to them), in the DFT code, 12 runs (91 to 92 atoms): 243 to 2,079 s each on 8 vCPUs (AMD EPYC, AMD EPYC 9755, Intel Xeon).", "r²SCAN+rVV10 points that relax a cluster (first steps chosen on PET-MAD-S v1.6.0, corrected to them), in the DFT code, 2 runs (91 to 92 atoms): 132 to 285 s each on 8 vCPUs (AMD EPYC, AMD EPYC 9755).", "r²SCAN+rVV10 points that relax a cluster (first steps chosen on PET-OMat-S v1.0.0, corrected to them), in the DFT code, 5 runs (91 to 92 atoms): 418 to 2,213 s each on 8 vCPUs (AMD EPYC, AMD EPYC 9755).", "r²SCAN+rVV10 points that relax a cluster, in the DFT code (92 atoms): 229 s on 8 vCPUs (AMD EPYC 9755).", "r²SCAN+rVV10 points that relax a cluster, with the search for lower states (first steps chosen on PET-OMat-S v1.0.0, corrected to them), in the DFT code (92 atoms): 1,188 s on 16 vCPUs (AMD EPYC 9755).", "r²SCAN+rVV10 points that relax a cluster, with the search for lower states, in the DFT code (92 atoms): 1,000 s on 16 vCPUs (AMD EPYC).", "PBEsol points that relax a cluster, with the search for lower states (first steps chosen on PET-OMat-S v1.0.0, corrected to them), in the DFT code (92 atoms): 653 s on 16 vCPUs (Intel Xeon).", "rev-vdW-DF2 points that relax a cluster, with the search for lower states (first steps chosen on PET-OMat-S v1.0.0, corrected to them), in the DFT code (92 atoms): 803 s on 16 vCPUs (AMD EPYC).", "HSE06+D3(BJ) single point of a cluster on its slab, with the search for lower states, in the DFT code, 3 runs (91 to 92 atoms): 1,841 to 3,608 s each on 32 vCPUs (AMD EPYC, AMD EPYC 9755).", "r²SCAN+rVV10 single points of a cluster lifted off its slab, with the search for lower states, in the DFT code, 2 runs (2 atoms): 83 to 140 s each on 8 vCPUs (AMD EPYC).", "PBEsol points that relax a cluster, with the search for lower states, in the DFT code (92 atoms): 2,053 s on 16 vCPUs (Intel Xeon).", "rev-vdW-DF2 points that relax a cluster, with the search for lower states, in the DFT code (92 atoms): 894 s on 16 vCPUs (Intel Xeon).", "r²SCAN+rVV10 relaxation of a clean slab (90 atoms): 714 s on 16 vCPUs (AMD EPYC 9755).", "test of whether clusters break a slab's bonds, on the learned potential PET-MAD-S v1.6.0 (94 atoms): 209 s on 4 vCPUs (AMD EPYC).", "test of whether clusters break a slab's bonds, on the learned potential PET-OMat-S v1.0.0 (94 atoms): 158 s on 4 vCPUs (AMD EPYC).", "drawing of a cluster's random starts, 14 runs (91 to 96 atoms): 2 to 4 s each on 4 vCPUs (AMD EPYC).", "r²SCAN+rVV10 points that relax a cluster, with the search for lower states (first steps chosen on PET-MAD-S v1.6.0, corrected to them), in the DFT code (91 atoms): 2,136 s on 16 vCPUs (Intel Xeon).", "PBEsol relaxation of a clean slab, 2 runs (90 atoms): 69 to 171 s each on 16 vCPUs (AMD EPYC, Intel Xeon).", "PBEsol points that relax a cluster, with the search for lower states (first steps chosen on PET-MAD-S v1.6.0, corrected to them), in the DFT code (91 atoms): 525 s on 16 vCPUs (Intel Xeon).", "rev-vdW-DF2 relaxation of a clean slab, 2 runs (90 atoms): 69 to 225 s each on 16 vCPUs (AMD EPYC, Intel Xeon).", "rev-vdW-DF2 points that relax a cluster, with the search for lower states (first steps chosen on PET-MAD-S v1.6.0, corrected to them), in the DFT code (91 atoms): 862 s on 16 vCPUs (Intel Xeon).", "r²SCAN+rVV10 single point of a clean slab, with the search for lower states, in the DFT code (90 atoms): 337 s on 16 vCPUs (Intel Xeon).", "r²SCAN+rVV10 states of a free atom in the DFT code (1 atoms): 43 s on 8 vCPUs (AMD EPYC).", "r²SCAN+rVV10 relaxation of a bulk metal in the DFT code (1 atoms): 11 s on 8 vCPUs (AMD EPYC).", "r²SCAN+rVV10 single point of a clean slab, for its band edges, in the DFT code (90 atoms): 15 s on 32 vCPUs (Intel Xeon).", "PBEsol single point of a clean slab, with the search for lower states, in the DFT code (90 atoms): 238 s on 16 vCPUs (Intel Xeon Platinum 8488C).", "PBEsol states of a free atom in the DFT code (1 atoms): 14 s on 8 vCPUs (AMD EPYC).", "PBEsol relaxation of a bulk metal in the DFT code (1 atoms): 8 s on 8 vCPUs (AMD EPYC).", "rev-vdW-DF2 single point of a clean slab, with the search for lower states, in the DFT code (90 atoms): 215 s on 16 vCPUs (AMD EPYC).", "rev-vdW-DF2 states of a free atom in the DFT code (1 atoms): 27 s on 8 vCPUs (AMD EPYC).", "rev-vdW-DF2 relaxation of a bulk metal in the DFT code (1 atoms): 9 s on 8 vCPUs (AMD EPYC).", "HSE06+D3(BJ) single point of a clean slab, with the search for lower states, in the DFT code (90 atoms): 2,450 s on 32 vCPUs (AMD EPYC 9755).", "HSE06+D3(BJ) states of a free atom in the DFT code (1 atoms): 36 s on 8 vCPUs (AMD EPYC).", "HSE06+D3(BJ) single point of a clean slab, for its band edges, in the DFT code (90 atoms): 307 s on 32 vCPUs (AMD EPYC 9755)."]}